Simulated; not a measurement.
{"material": "P6₃/mmc MoSe₂(0001) on Fm-3m BaSe(100)", "family": "junctions of semiconductors and insulators", "design": {"substrate": "BaSe", "film": "MoSe2", "fit": 1}, "method": "One abrupt interface between two stoichiometric slabs in vacuum, at 0 K, with the film strained to the substrate. Indices are on the axes of each space group's standard setting. Each crystal was relaxed beforehand in r²SCAN+rVV10 in VASP. The learned potential PET-MAD ranked its faces and endings, and with D3 chose the arrangement, and but for magnetic metals and some other magnets set the film's thinning and inner displacements and each slab's far face, which DFT holds as they are. r²SCAN+rVV10 in our DFT code (PAW, 480 eV, dipole correction) relaxed up to 6 Å on each side of the interface, and the same atoms of each slab alone, for up to three pairs of endings. The values are those of the pair with the highest work of separation less the cost of its two cuts, which is the potential's less what the bare slabs gain in DFT. Band edges are those of the unstrained bulk crystals in HSE06, plus any spin–orbit shift from r²SCAN in VASP, lined up by the atoms' potentials in each slab's middle, and followed to the interface along any field there.", "check_against_measurements": {"summary": "The valence offsets were compared with published measurements on 103 pairs, whatever face was measured, and the conduction offsets on 40, many of them derived from measured gaps. They were 0.91 and 0.93 eV off (root mean square). Half of the valence offsets were within 0.38 eV, but 19 missed by over 1 eV, and the worst by 3.9 eV. Sorted afterwards, those with a face that is said to be made neutral by a partly filled plane, or with a warning of a field, did no better than predicting no change, and those with a gap of over 6 eV were about 1.2 eV off. The work and the dipole are unchecked. About a fifth of the library was added after this comparison: most of its magnets, ordered alloys and semimetals, every crystal of over 24 atoms, and those with Pr, Nd or a noble gas.", "properties": {"valence offset": {"bar": "missed, with a mean error in a change of 0.92 eV, against a bar of 0.35 and 1.76 for predicting no change", "least_change_taken_as_resolved": "0.95 eV"}, "conduction offset": {"bar": "missed, with a mean error in a change of 0.70 eV, against a bar of 0.35 and 1.42 for predicting no change", "least_change_taken_as_resolved": "0.95 eV"}}}, "known_limit": "Our DFT code often warns that a k-mesh, which is shifted off Γ, lacks the crystal's symmetry. For 107 bulk crystals with that warning, the HSE06 gaps were within 0.1 eV of VASP's. Its effect on the slabs is untested.", "warnings": ["Nothing tests how far the two crystals would react in time, or whether this interface could be grown. Other faces, endings or oxygen contents can give very different values."], "substrate": {"formula": "BaSe", "space_group": "Fm-3m", "lattice_lengths_A": [6.609, 6.609, 6.609], "face": "(100)", "cells_in_the_ending": 1, "outer_planes_before_relaxing": "BaSe, BaSe at 3.3 Å", "on_the_relaxed_bare_face": "each element's outermost atom lies at a depth of 0.0 Å for Se and 0.0 Å for Ba", "hse06_gap_eV": 2.67, "r2scan_rvv10_gap_without_spin_orbit_coupling_eV": 2.31, "spin_orbit_coupling_included": true, "bare_ionisation_energy_eV": 4.77, "bare_electron_affinity_eV": 2.1}, "film": {"formula": "MoSe2", "space_group": "P6_3/mmc", "lattice_lengths_A": [3.31, 3.31, 13.126], "face": "(0001)", "cells_in_the_ending": 1, "outer_planes_before_relaxing": "Se, Mo at 1.7 Å", "on_the_relaxed_bare_face": "each element's outermost atom lies at a depth of 0.0 Å for Se and 1.7 Å for Mo", "note": "The lattice lengths are the unstrained crystal's, and the bare levels the strained film's.", "hse06_gap_eV": 1.4, "r2scan_rvv10_gap_without_spin_orbit_coupling_eV": 1.0, "spin_orbit_coupling_included": true, "bare_ionisation_energy_eV": 5.3, "bare_electron_affinity_eV": 3.9}, "fit": "12 cells of MoSe₂(0001) on 5 of BaSe(100), with [11-20] along [001], in 109.2 Å² and 204 atoms; the film is strained by −0.2% and −3.9% in the plane and +1.3% along its normal", "values": {"valence_offset_eV": -0.16, "conduction_offset_eV": -1.43, "work_of_separation_J_per_m2": 0.37, "shortest_distance_across_A": 3.51, "interface_dipole_eV": 0.37, "alignment": "staggered (type II), with the lower conduction edge in MoSe₂ and the higher valence edge in BaSe"}, "standard_errors": {}, "definitions": {"valence_offset_eV": "The film's valence edge less the substrate's.", "conduction_offset_eV": "The film's conduction edge less the substrate's.", "work_of_separation_J_per_m2": "The energy to part the interface into two relaxed slabs, with the film still strained.", "shortest_distance_across_A": "The shortest distance between an atom of the substrate and one of the film.", "interface_dipole_eV": "How far joining raises the film's levels against the substrate's, from where a common vacuum level puts them."}, "search": ["the learned potential PET-MAD, with D3's dispersion, relaxed 32 placings, and has a work of separation of 0.45 J/m² for this one", "BaSe ends, before relaxing and in one cell of its face, in BaSe, BaSe at 3.3 Å", "MoSe₂ ends, before relaxing and in one cell of its face, in Se, Mo at 1.7 Å"], "other_endings": [], "bonding": "shortest distance across 3.51 Å (Se–Ba, the film's atom first); contacts within 1.17 times their covalent radii and 0.7 Å of both atoms' shortest: Se–Ba 7.3 per nm² at 3.51–3.88 Å", "structure": {"cell_A": [[4.673, 4.673, 0.0], [-14.02, 9.347, 0.0], [0.0, 0.0, 57.6]], "symbols": "Ba Se Ba Se Ba Se Ba Se Ba Se Ba Se Ba Se Ba Se Ba Se Ba Se Ba Se Ba Se Ba Se Ba Se Ba Se Ba Se Ba Se Ba Se Ba Se Ba Se Ba Se Ba Se Ba Se Ba Se Ba Se Ba Se Ba Se Ba Se Ba Se Ba Se Se Mo Se Se Mo Se Se Mo Se Se Mo Se Se Mo Se Se Mo Se Se Mo Se Se Mo Se Se Mo Se Se Mo Se Se Mo Se Se Mo Se Se Mo Se Se Mo Se Se Mo Se Se Mo Se Se Mo Se Se Mo Se Se Mo Se Se Mo Se Se Mo Se Se Mo Se Se Mo Se Se Mo Se Se Mo Se Se Mo Se Se Mo Se Se Mo Se Se Mo Se Se Mo Se Se Mo Se Se Mo Se Se Mo Se Se Mo Se Se Mo Se Se Mo Se Se Mo Se Se Mo Se Se Mo Se Se Mo Se Se Mo Se Se Mo Se Se Mo Se Se Mo Se Se Mo Se Se Mo Se Se Mo Se Se Mo Se", "substrate_atoms": 60, "positions_from_the_learned_potential_A": [[-7.01, 11.69, 7.24], [-9.35, 9.35, 7.21], [-9.34, 9.35, 10.47], [-7.01, 11.69, 10.47], [-7.01, 11.68, 13.79], [-9.35, 9.35, 13.79], [-9.35, 9.35, 17.09], [-7.01, 11.68, 17.09], [-7.01, 11.68, 20.41], [-9.35, 9.35, 20.38], [-9.36, 9.36, 23.69], [-7.02, 11.69, 23.6], [-2.33, 7.01, 7.24], [-4.67, 4.68, 7.21], [-4.67, 4.68, 10.47], [-2.34, 7.02, 10.47], [-2.34, 7.01, 13.79], [-4.67, 4.67, 13.79], [-4.67, 4.67, 17.09], [-2.34, 7.01, 17.09], [-2.33, 7.01, 20.41], [-4.67, 4.67, 20.36], [-4.66, 4.66, 23.65], [-2.33, 7.0, 23.59], [-7.01, 7.01, 7.24], [-4.67, 9.35, 7.21], [-4.67, 9.35, 10.47], [-7.01, 7.02, 10.47], [-7.01, 7.01, 13.79], [-4.67, 9.35, 13.79], [-4.67, 9.35, 17.09], [-7.01, 7.01, 17.09], [-7.01, 7.01, 20.43], [-4.67, 9.35, 20.4], [-4.68, 9.35, 23.76], [-7.01, 7.01, 23.63], [2.34, 2.34, 7.24], [0.0, 0.01, 7.21], [0.0, 0.01, 10.47], [2.34, 2.34, 10.47], [-11.68, 11.68, 13.79], [0.0, 0.0, 13.79], [0.0, 0.0, 17.09], [-11.68, 11.68, 17.09], [2.34, 2.34, 20.42], [-14.02, 9.35, 20.39], [-9.33, 14.0, 23.74], [-11.67, 11.68, 23.61], [-2.33, 2.34, 7.24], [0.0, 4.68, 7.21], [0.0, 4.68, 10.47], [-2.34, 2.34, 10.47], [-2.34, 2.34, 13.79], [0.0, 4.67, 13.79], [0.0, 4.67, 17.09], [-2.34, 2.34, 17.09], [-2.33, 2.33, 20.43], [0.0, 4.67, 20.4], [0.01, 4.67, 23.76], [-2.32, 2.33, 23.65], [-0.41, 2.78, 50.39], [-0.94, 0.97, 48.71], [-0.42, 2.77, 47.04], [-0.92, 0.94, 43.74], [-0.39, 2.75, 42.06], [-0.92, 0.94, 40.38], [-0.41, 2.76, 37.09], [-0.94, 0.95, 35.41], [-0.41, 2.76, 33.73], [-0.91, 0.93, 30.42], [-0.39, 2.75, 28.76], [-0.93, 0.95, 27.08], [1.92, 5.11, 50.39], [1.39, 3.3, 48.71], [1.92, 5.11, 47.04], [1.41, 3.28, 43.74], [1.94, 5.09, 42.06], [1.41, 3.28, 40.38], [1.93, 5.1, 37.09], [1.4, 3.29, 35.41], [1.93, 5.1, 33.73], [1.43, 3.27, 30.42], [1.94, 5.08, 28.76], [1.4, 3.29, 27.07], [-11.32, 11.34, 50.39], [-11.85, 9.54, 48.71], [-11.32, 11.34, 47.04], [-11.83, 9.51, 43.74], [-11.3, 11.32, 42.06], [-11.83, 9.51, 40.38], [-11.31, 11.33, 37.09], [-11.84, 9.52, 35.41], [-11.31, 11.33, 33.73], [-11.83, 9.51, 30.41], [-11.3, 11.31, 28.72], [-11.81, 9.49, 27.06], [-10.54, 8.23, 50.39], [-6.4, 11.09, 48.71], [-10.54, 8.23, 47.04], [-6.38, 11.07, 43.74], [-10.52, 8.2, 42.06], [-6.38, 11.07, 40.38], [-10.53, 8.21, 37.09], [-6.39, 11.08, 35.41], [-10.53, 8.21, 33.73], [-6.39, 11.08, 30.46], [-10.52, 8.19, 28.76], [-6.34, 11.03, 27.11], [-8.98, 13.68, 50.39], [-9.51, 11.87, 48.71], [-8.98, 13.68, 47.04], [-9.49, 11.85, 43.74], [-8.96, 13.65, 42.06], [-9.49, 11.85, 40.38], [-8.98, 13.67, 37.09], [-9.5, 11.86, 35.41], [-8.98, 13.67, 33.73], [-9.49, 11.85, 30.41], [-8.95, 13.64, 28.73], [-9.48, 11.83, 27.06], [-8.2, 10.56, 50.39], [-8.73, 8.76, 48.71], [-8.2, 10.56, 47.04], [-8.71, 8.73, 43.74], [-8.18, 10.54, 42.06], [-8.71, 8.73, 40.38], [-8.2, 10.55, 37.09], [-8.73, 8.74, 35.41], [-8.2, 10.55, 33.73], [-8.72, 8.74, 30.44], [-8.17, 10.53, 28.76], [-8.68, 8.7, 27.11], [-7.42, 7.45, 50.39], [-7.95, 5.64, 48.71], [-7.43, 7.45, 47.04], [-7.93, 5.62, 43.74], [-7.4, 7.42, 42.06], [-7.93, 5.62, 40.38], [-7.42, 7.43, 37.09], [-7.95, 5.63, 35.41], [-7.42, 7.43, 33.73], [-7.93, 5.62, 30.5], [-7.39, 7.41, 28.81], [-7.92, 5.59, 27.15], [-5.09, 9.79, 50.39], [-5.62, 7.98, 48.71], [-5.09, 9.78, 47.04], [-5.6, 7.95, 43.74], [-5.07, 9.76, 42.06], [-5.6, 7.95, 40.38], [-5.08, 9.77, 37.09], [-5.61, 7.96, 35.41], [-5.08, 9.77, 33.73], [-5.6, 7.95, 30.5], [-5.06, 9.75, 28.83], [-5.57, 7.94, 27.15], [-4.31, 6.67, 50.39], [-4.84, 4.86, 48.71], [-4.31, 6.67, 47.04], [-4.82, 4.84, 43.74], [-4.29, 6.64, 42.06], [-4.82, 4.84, 40.38], [-4.3, 6.66, 37.09], [-4.83, 4.85, 35.41], [-4.3, 6.66, 33.73], [-4.8, 4.82, 30.5], [-4.28, 6.64, 28.84], [-4.82, 4.85, 27.17], [-3.53, 3.55, 50.39], [0.61, 6.42, 48.71], [-3.53, 3.55, 47.04], [0.64, 6.39, 43.74], [-3.51, 3.53, 42.06], [0.64, 6.39, 40.38], [-3.52, 3.54, 37.09], [0.62, 6.41, 35.41], [-3.52, 3.54, 33.73], [0.66, 6.38, 30.47], [-3.5, 3.52, 28.8], [0.61, 6.4, 27.12], [-1.97, 9.01, 50.39], [-2.5, 7.2, 48.71], [-1.97, 9.01, 47.04], [-2.48, 7.17, 43.74], [-1.95, 8.98, 42.06], [-2.48, 7.17, 40.38], [-1.97, 8.99, 37.09], [-2.49, 7.18, 35.41], [-1.97, 8.99, 33.73], [-2.47, 7.16, 30.51], [-1.95, 8.97, 28.84], [-2.48, 7.18, 27.17], [-1.19, 5.89, 50.39], [-1.72, 4.08, 48.71], [-1.19, 5.89, 47.04], [-1.7, 4.06, 43.74], [-1.17, 5.86, 42.06], [-1.7, 4.06, 40.38], [-1.19, 5.88, 37.09], [-1.72, 4.07, 35.41], [-1.19, 5.88, 33.73], [-1.68, 4.03, 30.47], [-1.17, 5.86, 28.82], [-1.71, 4.08, 27.12]], "relaxed_positions_A": [[-7.01, 11.69, 7.24], [-9.35, 9.35, 7.21], [-9.34, 9.35, 10.47], [-7.01, 11.69, 10.47], [-7.01, 11.68, 13.79], [-9.35, 9.35, 13.79], [-9.35, 9.35, 17.09], [-7.01, 11.68, 17.09], [-7.01, 11.68, 20.4], [-9.35, 9.35, 20.4], [-9.36, 9.35, 23.66], [-7.02, 11.69, 23.64], [-2.33, 7.01, 7.24], [-4.67, 4.68, 7.21], [-4.67, 4.68, 10.47], [-2.34, 7.02, 10.47], [-2.34, 7.01, 13.79], [-4.67, 4.67, 13.79], [-4.67, 4.67, 17.09], [-2.34, 7.01, 17.09], [-2.34, 7.01, 20.39], [-4.67, 4.67, 20.39], [-4.67, 4.67, 23.63], [-2.33, 7.0, 23.63], [-7.01, 7.01, 7.24], [-4.67, 9.35, 7.21], [-4.67, 9.35, 10.47], [-7.01, 7.02, 10.47], [-7.01, 7.01, 13.79], [-4.67, 9.35, 13.79], [-4.67, 9.35, 17.09], [-7.01, 7.01, 17.09], [-7.01, 7.01, 20.41], [-4.67, 9.35, 20.43], [-4.68, 9.35, 23.72], [-7.01, 7.01, 23.67], [2.34, 2.34, 7.24], [0.0, 0.01, 7.21], [0.0, 0.01, 10.47], [2.34, 2.34, 10.47], [-11.68, 11.68, 13.79], [0.0, 0.0, 13.79], [0.0, 0.0, 17.09], [-11.68, 11.68, 17.09], [2.33, 2.34, 20.4], [-14.02, 9.35, 20.42], [-9.34, 14.01, 23.71], [-11.68, 11.68, 23.65], [-2.33, 2.34, 7.24], [0.0, 4.68, 7.21], [0.0, 4.68, 10.47], [-2.34, 2.34, 10.47], [-2.34, 2.34, 13.79], [0.0, 4.67, 13.79], [0.0, 4.67, 17.09], [-2.34, 2.34, 17.09], [-2.33, 2.33, 20.41], [0.0, 4.67, 20.43], [0.01, 4.67, 23.72], [-2.33, 2.33, 23.68], [-0.38, 2.74, 50.36], [-0.91, 0.93, 48.69], [-0.38, 2.74, 47.02], [-0.89, 0.91, 43.72], [-0.36, 2.72, 42.04], [-0.89, 0.91, 40.36], [-0.38, 2.73, 37.07], [-0.9, 0.92, 35.39], [-0.38, 2.73, 33.71], [-0.91, 0.93, 30.42], [-0.39, 2.75, 28.75], [-0.93, 0.94, 27.07], [1.95, 5.08, 50.36], [1.42, 3.27, 48.69], [1.95, 5.08, 47.02], [1.45, 3.25, 43.72], [1.97, 5.05, 42.04], [1.45, 3.25, 40.36], [1.96, 5.06, 37.07], [1.43, 3.26, 35.39], [1.96, 5.06, 33.71], [1.42, 3.26, 30.42], [1.94, 5.08, 28.75], [1.4, 3.28, 27.06], [-11.29, 11.31, 50.36], [-11.82, 9.5, 48.69], [-11.29, 11.31, 47.02], [-11.8, 9.48, 43.72], [-11.27, 11.28, 42.04], [-11.8, 9.48, 40.36], [-11.28, 11.3, 37.07], [-11.81, 9.49, 35.39], [-11.28, 11.3, 33.71], [-11.83, 9.51, 30.41], [-11.3, 11.31, 28.72], [-11.82, 9.5, 27.04], [-10.51, 8.19, 50.36], [-6.36, 11.06, 48.69], [-10.51, 8.19, 47.02], [-6.34, 11.03, 43.72], [-10.49, 8.17, 42.04], [-6.34, 11.03, 40.36], [-10.5, 8.18, 37.07], [-6.36, 11.05, 35.39], [-10.5, 8.18, 33.71], [-6.39, 11.08, 30.45], [-10.52, 8.19, 28.75], [-6.35, 11.04, 27.09], [-8.95, 13.65, 50.36], [-9.48, 11.84, 48.69], [-8.95, 13.65, 47.02], [-9.46, 11.81, 43.72], [-8.93, 13.62, 42.04], [-9.46, 11.81, 40.36], [-8.94, 13.63, 37.07], [-9.47, 11.82, 35.39], [-8.94, 13.63, 33.71], [-9.5, 11.84, 30.41], [-8.95, 13.64, 28.73], [-9.48, 11.83, 27.04], [-8.17, 10.53, 50.36], [-8.7, 8.72, 48.69], [-8.17, 10.53, 47.02], [-8.68, 8.7, 43.72], [-8.15, 10.5, 42.04], [-8.68, 8.7, 40.36], [-8.16, 10.52, 37.07], [-8.69, 8.71, 35.39], [-8.16, 10.52, 33.71], [-8.72, 8.73, 30.42], [-8.18, 10.54, 28.75], [-8.69, 8.71, 27.08], [-7.39, 7.42, 50.36], [-7.92, 5.61, 48.69], [-7.39, 7.41, 47.02], [-7.9, 5.58, 43.72], [-7.37, 7.39, 42.04], [-7.9, 5.58, 40.36], [-7.39, 7.4, 37.07], [-7.91, 5.59, 35.39], [-7.39, 7.4, 33.71], [-7.93, 5.62, 30.48], [-7.39, 7.41, 28.77], [-7.93, 5.59, 27.11], [-5.06, 9.75, 50.36], [-5.59, 7.94, 48.69], [-5.06, 9.75, 47.02], [-5.56, 7.92, 43.72], [-5.04, 9.73, 42.04], [-5.56, 7.92, 40.36], [-5.05, 9.74, 37.07], [-5.58, 7.93, 35.39], [-5.05, 9.74, 33.71], [-5.61, 7.95, 30.48], [-5.06, 9.75, 28.81], [-5.57, 7.95, 27.11], [-4.28, 6.64, 50.36], [-4.81, 4.83, 48.69], [-4.28, 6.64, 47.02], [-4.79, 4.8, 43.72], [-4.26, 6.61, 42.04], [-4.79, 4.8, 40.36], [-4.27, 6.62, 37.07], [-4.8, 4.81, 35.39], [-4.27, 6.62, 33.71], [-4.8, 4.82, 30.47], [-4.28, 6.64, 28.81], [-4.82, 4.84, 27.13], [-3.5, 3.52, 50.36], [0.65, 6.39, 48.69], [-3.5, 3.52, 47.02], [0.67, 6.36, 43.72], [-3.48, 3.49, 42.04], [0.67, 6.36, 40.36], [-3.49, 3.51, 37.07], [0.65, 6.37, 35.39], [-3.49, 3.51, 33.71], [0.65, 6.38, 30.46], [-3.5, 3.51, 28.77], [0.61, 6.39, 27.09], [-1.94, 8.97, 50.36], [-2.47, 7.17, 48.69], [-1.94, 8.97, 47.02], [-2.45, 7.14, 43.72], [-1.92, 8.95, 42.04], [-2.45, 7.14, 40.36], [-1.93, 8.96, 37.07], [-2.46, 7.15, 35.39], [-1.93, 8.96, 33.71], [-2.47, 7.16, 30.49], [-1.96, 8.97, 28.81], [-2.48, 7.17, 27.14], [-1.16, 5.86, 50.36], [-1.69, 4.05, 48.69], [-1.16, 5.86, 47.02], [-1.67, 4.02, 43.72], [-1.14, 5.83, 42.04], [-1.67, 4.02, 40.36], [-1.15, 5.84, 37.07], [-1.68, 4.04, 35.39], [-1.15, 5.84, 33.71], [-1.69, 4.03, 30.46], [-1.17, 5.86, 28.8], [-1.7, 4.08, 27.09]], "largest_force_eV_per_A": 0.043}, "run_times": ["structure search with the learned potential PET-MAD and D3 (204 atoms): 196 s on 16 vCPUs (AMD EPYC).", "r²SCAN+rVV10 potentials and edges of a bulk crystal in our DFT code, 2 runs (2 to 6 atoms): 5 to 7 s each on 16 vCPUs (AMD EPYC, Intel Xeon).", "HSE06 band edges of a bulk crystal in our DFT code, 2 runs (2 to 6 atoms): 6 to 9 s each on 16 vCPUs (AMD EPYC).", "r²SCAN+rVV10 relaxation of a slab in our DFT code (204 atoms): 1,393 s on 60 vCPUs (Intel Xeon).", "r²SCAN+rVV10 single point of a slab in our DFT code (204 atoms): 436 s on 60 vCPUs (Intel Xeon).", "r²SCAN+rVV10 relaxation of a slab in our DFT code, 2 runs (60 to 144 atoms): 77 to 619 s each on 16 vCPUs (Intel Xeon).", "r²SCAN+rVV10 single point of a slab in our DFT code, 2 runs (60 to 144 atoms): 88 to 249 s each on 16 vCPUs (Intel Xeon)."]}